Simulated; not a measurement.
{"material": "amorphous As₄₈S₅₂", "family": "chalcogenide glasses", "design": {"Ge": 0, "As": 48, "Sb": 0, "Si": 0, "Ga": 0, "chalcogens": {"S": 100}}, "nominal_atomic_percent": {"As": 48, "S": 52.0}, "method": "One small cell of this glass, which a learned potential quenched from the melt. r²SCAN-D3 in the DFT code relaxed the atoms without spin, in a cell whose volume the potential had set, and HSE06 was run on the result. A gap lies between a cell's highest filled and lowest empty levels at Γ. The gap without tail states leaves about four orbitals per hundred atoms out of each band. The formation energy is from the elements' crystals, with no correction. The quench is many orders of magnitude faster than any real melt's, and the glass has no hydrogen or pores, so a deposited film may be denser or lighter. This composition may crystallise or unmix when it is really melted. In tests r²SCAN-D3 lowered the potential's resting cells by 20 to 75 meV/atom, so the potential's structures are approximate.", "check_against_measurements": "None of these values has been checked against measurements.", "atoms_in_the_cell": {"As": 38, "S": 41}, "shows_crystalline_order": false, "formation_energy_ev_per_atom": -0.046, "r2scan_gap_ev": 0.648, "r2scan_gap_without_tail_states_ev": 1.754, "hse06_gap_ev": 1.055, "hse06_gap_without_tail_states_ev": 2.287, "relaxation": {"converged": true, "steps": 17, "energy_change_ev": -1.755, "largest_force_left_ev_per_angstrom": 0.043}, "structure_from_the_learned_potential": {"cubic_cell_side_angstrom": 12.947, "positions_angstrom": {"As": [[7.076, 10.521, 12.335], [6.149, 8.916, 8.386], [1.453, 0.713, 2.369], [10.481, 10.531, 7.132], [5.565, 12.681, 8.747], [8.795, 8.162, 1.697], [3.326, 10.851, 2.6], [9.064, 11.315, 0.881], [3.768, 11.482, 10.016], [0.528, 12.465, 11.004], [0.543, 0.747, 7.576], [4.268, 9.643, 6.801], [9.631, 2.328, 9.654], [0.47, 5.952, 6.536], [7.399, 3.001, 2.963], [2.383, 6.329, 12.937], [8.632, 5.317, 0.795], [4.76, 6.177, 6.447], [2.24, 2.834, 12.782], [3.815, 9.385, 0.567], [3.743, 6.762, 9.841], [7.159, 4.085, 10.667], [9.631, 9.32, 9.206], [6.102, 1.768, 5.876], [12.096, 3.734, 11.5], [10.832, 5.072, 4.313], [4.742, 1.035, 3.847], [1.125, 10.008, 10.674], [11.812, 12.507, 4.616], [8.198, 0.621, 3.365], [9.868, 8.2, 5.103], [11.337, 9.246, 12.189], [12.776, 11.758, 2.409], [12.453, 2.002, 4.631], [6.802, 0.637, 10.764], [8.824, 6.601, 6.794], [3.33, 4.087, 5.832], [11.171, 5.575, 1.174]], "S": [[11.068, 7.707, 1.935], [6.934, 3.714, 5.094], [1.728, 4.314, 7.405], [6.041, 9.409, 1.066], [2.046, 4.535, 1.325], [11.816, 5.965, 11.985], [2.504, 0.402, 10.266], [8.398, 7.234, 12.584], [5.582, 2.489, 11.145], [1.226, 10.161, 3.157], [11.769, 1.981, 6.782], [0.576, 9.453, 12.786], [7.876, 3.346, 8.638], [3.445, 7.458, 1.652], [1.327, 3.761, 10.901], [8.944, 3.106, 11.699], [11.279, 3.879, 9.404], [2.765, 10.735, 8.09], [8.824, 0.596, 1.166], [10.397, 4.98, 6.544], [9.774, 7.124, 8.771], [8.749, 10.05, 5.759], [4.303, 2.487, 7.071], [5.03, 8.622, 10.323], [5.269, 5.633, 8.596], [5.75, 12.367, 12.369], [7.928, 6.342, 2.727], [3.078, 7.67, 6.79], [12.174, 12.714, 9.161], [4.242, 5.688, 11.785], [10.566, 2.864, 3.732], [0.393, 1.767, 0.665], [2.951, 12.528, 1.108], [7.032, 10.964, 8.801], [6.261, 12.394, 3.255], [0.591, 12.038, 5.977], [5.288, 2.585, 2.289], [11.915, 9.104, 9.976], [10.639, 11.448, 12.193], [0.188, 5.122, 4.46], [11.716, 8.842, 6.224]]}}, "structure_relaxed_by_dft": {"cubic_cell_side_angstrom": 12.947, "positions_angstrom": {"As": [[6.899, 10.569, 12.398], [6.007, 8.983, 8.301], [1.512, 0.551, 2.366], [9.819, 10.313, 7.657], [5.448, 12.739, 8.707], [8.733, 8.171, 2.085], [3.075, 10.697, 2.616], [9.104, 11.167, 0.595], [3.748, 11.56, 10.057], [0.489, 12.604, 10.88], [0.728, 0.84, 7.466], [4.149, 9.787, 6.737], [9.906, 2.175, 9.667], [0.17, 6.099, 6.588], [7.398, 2.769, 2.85], [2.688, 6.322, 0.124], [8.581, 5.447, 0.669], [4.799, 6.224, 6.554], [2.32, 2.863, 0.03], [3.838, 9.259, 0.743], [3.827, 6.635, 9.959], [7.423, 4.036, 10.601], [9.047, 8.779, 9.45], [5.861, 1.701, 5.902], [12.179, 3.848, 11.586], [11.082, 5.222, 4.075], [4.866, 0.622, 3.845], [1.113, 10.095, 10.936], [11.766, 12.492, 4.664], [8.516, 0.557, 3.307], [9.674, 8.185, 5.304], [10.922, 9.232, 11.385], [12.603, 11.778, 2.394], [12.512, 1.901, 4.501], [6.837, 0.666, 10.595], [8.962, 6.321, 6.861], [3.186, 4.337, 5.857], [11.115, 5.77, 1.033]], "S": [[10.994, 7.862, 1.802], [6.97, 3.436, 4.94], [1.648, 4.641, 7.501], [5.898, 9.967, 1.389], [2.166, 4.602, 1.484], [11.811, 6.087, 11.847], [2.514, 0.5, 10.29], [8.145, 7.53, 12.916], [5.724, 2.58, 11.005], [0.929, 10.075, 3.118], [11.958, 2.123, 6.687], [0.108, 9.573, 12.787], [8.189, 3.234, 8.593], [3.697, 7.322, 1.874], [1.45, 3.762, 11.092], [9.147, 2.965, 11.675], [11.66, 3.665, 9.421], [2.728, 10.897, 8.046], [8.824, 0.401, 1.027], [10.776, 5.001, 6.397], [9.87, 6.769, 8.865], [8.242, 9.76, 5.988], [4.179, 2.701, 7.045], [4.866, 8.669, 10.24], [5.369, 5.585, 8.668], [5.831, 12.565, 12.324], [8.104, 6.085, 2.805], [3.128, 7.685, 6.897], [12.325, 12.691, 8.874], [4.568, 5.679, 11.897], [10.794, 3.055, 3.548], [0.468, 1.793, 0.803], [2.754, 12.212, 0.995], [6.919, 10.991, 8.826], [6.729, 12.265, 3.837], [0.834, 12.337, 5.667], [5.365, 2.054, 2.246], [12.278, 9.456, 9.629], [10.115, 11.439, 11.535], [0.385, 5.527, 4.412], [11.366, 9.088, 6.451]]}}, "run_times": ["a learned potential's quench at 0.5 K/ps in LAMMPS, 4 melts to a run, 4 runs (400 atoms): 5,148 to 5,227 s each on 4 vCPUs (Intel Xeon).", "a learned potential's quench of 6 small cells in LAMMPS (79 atoms): 231 s on 4 vCPUs (AMD EPYC).", "r²SCAN-D3 relaxation, 6 runs (79 to 80 atoms): 128 to 319 s each on 16 vCPUs (AMD EPYC, Intel Xeon).", "r²SCAN-D3 single point, 6 runs (79 to 80 atoms): 7 to 25 s each on 16 vCPUs (AMD EPYC, Intel Xeon).", "HSE06 single point, 6 runs (79 to 80 atoms): 21 to 62 s each on 16 vCPUs (AMD EPYC, Intel Xeon)."]}